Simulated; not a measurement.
{"formula": "VAlGe", "space_group": "P4/nmm", "property": "Bader charges", "method": {"name": "r²SCAN, with Bader's analysis of the density", "program": "our DFT code", "known_error": "In our tests on over 100 crystals, our DFT code's and VASP's mean charges of an element differed by 0.01 e in the median, and by about 0.3 e at most, in perchlorates, where our DFT code's match a calculation with all the electrons."}, "notes": ["A Bader charge is not an oxidation state: in a salt it's usually smaller, and in an alloy it also counts how the atoms share the space.", "Our own script averages the atoms' charges, and gives any maximum of the density on a bond between two like atoms of a non-metal or metalloid to those atoms.", "Electrons between the atoms, as in an electride, count as an atom's unless the density has a maximum there."], "values": {"mean_charges_e": {"V": 0.58, "Al": 1.31, "Ge": -1.89}, "mean_basin_volumes_Å3": {"V": 11.7, "Al": 9.4, "Ge": 25.0}}, "structure": {"origin_choice": 2, "cell": {"a": 3.855, "c": 6.202}, "sites": [["V", "2a", 0.75, 0.25, 0], ["Al", "2c", 0.25, 0.25, 0.309], ["Ge", "2c", 0.25, 0.25, 0.7153]], "relaxed_in": "r²SCAN", "starting_structure": "a guess, made by putting other elements into another crystal's structure, and relaxing or resizing it with learned potentials"}, "ground_state": {"method": "r²SCAN", "program": "our DFT code", "energy_above_hull_meV_per_atom": 22, "magnetic_order": "none"}, "run_times": {"this_property": ["Our DFT code, r²SCAN single point with Bader charges (6 atoms, 968 k-points): 29 s on 4 vCPUs (AMD EPYC)."]}}